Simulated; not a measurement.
{"formula": "TiNi2Ga5", "space_group": "I4/mmm", "property": "Bader charges", "method": {"name": "r²SCAN, with Bader's analysis of the density", "program": "our DFT code", "known_error": "In our tests on over 100 crystals, our DFT code's and VASP's mean charges of an element differed by 0.01 e in the median, and by about 0.3 e at most, in perchlorates, where our DFT code's match a calculation with all the electrons."}, "notes": ["Sites are numbered by element in the order of the structure's list, and are given only where an element's atoms differ by 0.05 e or more.", "A Bader charge is not an oxidation state: in a salt it's usually smaller, and in an alloy it also counts how the atoms share the space.", "Our own script averages the atoms' charges, and gives any maximum of the density on a bond between two like atoms of a non-metal or metalloid to those atoms.", "Electrons between the atoms, as in an electride, count as an atom's unless the density has a maximum there."], "values": {"mean_charges_e": {"Ti": 1.18, "Ni": -0.36, "Ga": -0.09}, "charges_of_unlike_sites_e": {"Ga1": -0.42, "Ga2": -0.01}, "mean_basin_volumes_Å3": {"Ti": 11.1, "Ni": 12.2, "Ga": 14.8}}, "structure": {"cell": {"a": 3.886, "c": 14.481}, "sites": [["Ti", "2a", 0, 0, 0], ["Ni", "4e", 0, 0, 0.2396], ["Ga", "2b", 0, 0, 0.5], ["Ga", "8g", 0, 0.5, 0.1417]], "relaxed_in": "r²SCAN", "starting_structure": "a guess, made by putting other elements into a structure that a learned potential had relaxed, and scaling its cell"}, "ground_state": {"method": "r²SCAN", "program": "our DFT code", "energy_above_hull_meV_per_atom": 54, "magnetic_order": "none"}, "run_times": {"this_property": ["Our DFT code, r²SCAN single point with Bader charges (8 atoms, 800 k-points): 37 s on 4 vCPUs (Intel Xeon)."]}}